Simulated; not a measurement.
{"material": "P6₃/mmc ZrNi₃(10-10) on C2/m MgMoO₄(110)", "family": "metals on semiconductors and insulators", "design": {"substrate": "MgMoO4", "film": "ZrNi3", "fit": 1}, "method": "One abrupt interface between two stoichiometric slabs in vacuum, at 0 K, with the film strained to the substrate. Indices are on the axes of each space group's standard setting. Each crystal was relaxed beforehand in r²SCAN+rVV10 in VASP. The learned potential PET-MAD ranked its faces and endings, and with D3 chose the arrangement, and but for magnetic metals and some other magnets set the film's thinning and inner displacements and each slab's far face, which DFT holds as they are. r²SCAN+rVV10 in our DFT code (PAW, 480 eV, dipole correction) relaxed up to 6 Å on each side of the interface, and the same atoms of each slab alone, for up to three pairs of endings. The values are those of the pair with the highest work of separation less the cost of its two cuts, which is the potential's less what the bare slabs gain in DFT. Band edges are those of the unstrained bulk crystals in HSE06, plus any spin–orbit shift from r²SCAN in VASP, lined up by the atoms' potentials in each slab's middle, and followed to the interface along any field there.", "check_against_measurements": {"summary": "The barriers were compared with published measurements on 249 pairs, whatever face was measured and with a pair's two barriers related by its measured gap, and were 0.45 eV off for electrons and 0.53 for holes (root mean square), with the largest misses on wide gaps. Their differences between two substrates under one metal beat predicting none, though for electrons only narrowly without the gaps of over 5 eV, but those between two metals on one substrate didn't: they were 0.44 eV off against 0.38, though 70% of those measured at 0.2 eV or more had the right sign. The works were compared with those of 62 pairs, mostly from liquid drops on ceramics or glass and then raised by 28% (the median by which the solid metals' calculated surface energies exceed their liquids' measured surface tensions), and were 0.76 J/m² too high on average, most of all on nitrides, SiC and diamond, and their differences were worse than predicting none (1.04 against 0.54 J/m²). The dipole is unchecked. Where two metals' barriers were calculated to differ by 0.65 eV or more, the measured difference was typically a third of that, so a ranking of metals is the calculation's, and may not hold in real contacts. The 25 electron barriers that were calculated at 0.6 eV or less, with 1.5 eV or more for holes, were 0.5 eV too low on average. About a fifth of the library was added after this comparison: most of its magnets, ordered alloys and semimetals, every crystal of over 24 atoms, and those with Pr, Nd or a noble gas. Eleven electron barriers with those metals, seven of them Cr's, were then 0.77 eV off, or 0.43 without Cr on BN, which was 2.2 eV too low. Three more were stopped unfinished.", "properties": {"electron barrier": {"bar": "missed, with an error in a change of substrate of 0.63 eV, against a bar of 0.40 and 1.31 for predicting no change", "least_change_taken_as_resolved": "0.65 eV"}, "hole barrier": {"bar": "missed, with an error in a change of substrate of 0.80 eV, against a bar of 0.40 and 1.71 for predicting no change", "least_change_taken_as_resolved": "0.8 eV"}}, "failed": {"a barrier's change between two metals on one substrate": "an error of 0.44 eV, against a bar of 0.40 and 0.38 for predicting no change", "work of separation": "an error in a change of 1.04 J/m², against a bar of 0.45 and 0.54 for predicting no change"}}, "known_limit": "Against measurements of liquid metals on crystals with a gap, this method's works of separation did worse than predicting no change. They are those of ideal, clean faces, and can be many times the measured ones, above all on diamond, SiC and nitrides.", "warnings": ["Nothing tests how far the two crystals would react in time, or whether this interface could be grown. Other faces, endings or oxygen contents can give very different values."], "substrate": {"formula": "MgMoO4", "space_group": "C2/m", "lattice_lengths_A": [10.24, 9.211, 7.018], "face": "(110)", "cells_in_the_ending": 1, "outer_planes_before_relaxing": "O₂, Mg₂O₄ at 0.6 Å, Mo₂ at 1.0 Å, O₃ at 2.6 Å", "on_the_relaxed_bare_face": "each element's outermost atom lies at a depth of 0.0 Å for O, 0.5 Å for Mg and 0.8 Å for Mo", "hse06_gap_eV": 5.12, "r2scan_rvv10_gap_without_spin_orbit_coupling_eV": 4.03, "spin_orbit_coupling_included": true, "bare_ionisation_energy_eV": 7.97, "bare_electron_affinity_eV": 2.86}, "film": {"formula": "ZrNi3", "space_group": "P6_3/mmc", "lattice_lengths_A": [5.248, 5.248, 4.263], "face": "(10-10)", "cells_in_the_ending": 1, "outer_planes_before_relaxing": "ZrNi, Ni₂ at 0.8 Å, Ni₂ at 2.2 Å, ZrNi at 3.0 Å", "on_the_relaxed_bare_face": "each element's outermost atom lies at a depth of 0.0 Å for Zr and 0.1 Å for Ni", "note": "The lattice lengths are the unstrained crystal's, and the bare levels the strained film's.", "bare_work_function_eV": 3.97}, "fit": "2 cells of ZrNi₃(10-10) on 1 of MgMoO₄(110), with [1-21-3] along [1-10], in 47.1 Å² and 120 atoms; the film is strained by +4.0% and +1.3% in the plane and −2.1% along its normal", "values": {"electron_barrier_eV": 1.02, "hole_barrier_eV": 4.09, "work_of_separation_J_per_m2": 1.71, "shortest_distance_across_A": 1.92, "interface_dipole_eV": 0.09}, "standard_errors": {}, "definitions": {"electron_barrier_eV": "The substrate's conduction edge less the Fermi level.", "hole_barrier_eV": "The Fermi level less the substrate's valence edge.", "work_of_separation_J_per_m2": "The energy to part the interface into two relaxed slabs, with the film still strained.", "shortest_distance_across_A": "The shortest distance between an atom of the substrate and one of the film.", "interface_dipole_eV": "How far joining raises the film's levels against the substrate's, from where a common vacuum level puts them."}, "search": ["the learned potential PET-MAD, with D3's dispersion, relaxed 32 placings of 2 pairs of endings, and has a work of separation of 1.41 J/m² for this one", "MgMoO₄ ends, before relaxing and in one cell of its face, in O₂, Mg₂O₄ at 0.6 Å, Mo₂ at 1.0 Å, O₃ at 2.6 Å", "ZrNi₃ ends, before relaxing and in one cell of its face, in ZrNi, Ni₂ at 0.8 Å, Ni₂ at 2.2 Å, ZrNi at 3.0 Å"], "other_endings": ["in the same DFT with ZrNi₃ ending in Ni₂, ZrNi at 0.8 Å, ZrNi at 2.4 Å, which ranks 0.55 J/m² behind: electron barrier 0.83 eV, hole barrier 4.28 eV, dipole +1.11 eV and work of separation 1.18 J/m², with a bare work function of 4.80 eV for ZrNi₃ and Ni–O nearest across (its joined cell's furthest atom, of O, moved 0.67 Å)"], "bonding": "shortest distance across 1.92 Å (Ni–O, the film's atom first); contacts within 1.17 times their covalent radii and 0.7 Å of both atoms' shortest: Ni–O 4.2 per nm² at 1.92–1.93 Å, Zr–O 4.2 per nm² at 2.03 Å, Ni–Mg 2.1 per nm² at 2.98 Å", "structure": {"cell_A": [[6.887, 0.0, 0.0], [1.559, 6.843, 0.0], [0.0, 0.0, 46.08]], "symbols": "O O Mg O O Mg O O Mo Mo O O O O Mo Mo O O Mg O O Mg O O O O Mg O O Mg O O Mo Mo O O O O Mo Mo O O Mg O O Mg O O O O Mg O O Mg O O Mo Mo O O O O Mo Mo O O Mg O O Mg O O Zr Ni Ni Ni Ni Ni Ni Zr Zr Ni Ni Ni Ni Ni Ni Zr Zr Ni Ni Ni Ni Ni Ni Zr Zr Ni Ni Ni Ni Ni Ni Zr Zr Ni Ni Ni Ni Ni Ni Zr Zr Ni Ni Ni Ni Ni Ni Zr", "substrate_atoms": 72, "positions_from_the_learned_potential_A": [[5.51, 4.83, 7.06], [7.19, 2.54, 7.31], [5.14, 2.88, 7.52], [5.16, 0.81, 7.29], [1.42, 5.37, 7.49], [0.32, 0.49, 7.68], [3.13, 3.11, 7.49], [2.33, 0.21, 7.55], [5.49, 6.41, 7.84], [1.56, 3.68, 7.99], [5.0, 3.07, 9.49], [5.79, 6.16, 9.55], [0.62, 0.65, 9.64], [1.35, 3.63, 9.72], [4.76, 2.99, 11.21], [0.88, 0.25, 11.31], [4.0, 6.38, 11.56], [3.18, 3.53, 11.67], [6.02, 6.2, 11.58], [4.91, 1.32, 11.69], [8.08, 5.84, 11.67], [1.2, 3.79, 11.76], [5.99, 4.11, 12.01], [0.89, 1.81, 12.21], [6.2, 6.26, 13.69], [1.11, 3.97, 13.89], [5.89, 4.29, 14.14], [5.9, 2.24, 14.25], [2.18, 6.76, 14.29], [1.08, 1.88, 14.3], [3.9, 4.51, 14.35], [3.11, 1.67, 14.37], [4.68, 0.96, 14.62], [2.31, 5.07, 14.76], [5.86, 4.52, 16.14], [4.94, 0.56, 16.29], [1.33, 2.08, 16.31], [1.97, 4.96, 16.46], [5.52, 4.41, 17.84], [1.59, 1.67, 17.98], [3.16, 0.96, 18.23], [3.92, 4.96, 18.25], [5.19, 0.75, 18.31], [5.64, 2.72, 18.31], [0.36, 0.39, 18.35], [1.93, 5.19, 18.46], [6.71, 5.51, 18.71], [1.62, 3.22, 18.91], [5.37, 0.82, 20.39], [1.84, 5.37, 20.59], [6.63, 5.67, 20.77], [6.6, 3.61, 21.02], [1.34, 1.26, 21.05], [1.76, 3.25, 20.93], [4.64, 5.93, 20.98], [3.79, 3.11, 20.91], [5.31, 2.38, 21.29], [3.07, 6.43, 21.49], [6.61, 5.94, 22.8], [5.35, 2.0, 23.0], [2.1, 3.3, 22.94], [2.95, 6.32, 23.25], [6.41, 5.63, 24.49], [1.93, 3.13, 24.65], [3.7, 2.69, 25.32], [4.88, 5.76, 25.5], [5.62, 2.23, 24.96], [6.83, 3.84, 24.64], [1.15, 1.62, 25.43], [2.98, 6.49, 25.26], [5.81, 0.19, 25.33], [2.17, 4.71, 25.71], [4.61, 1.99, 39.02], [2.5, 0.28, 38.91], [4.45, 4.64, 38.39], [2.11, 2.75, 38.39], [3.49, 1.09, 36.92], [5.73, 2.88, 36.92], [1.17, 1.98, 36.24], [3.28, 3.7, 36.25], [6.72, 3.69, 34.65], [4.61, 1.98, 34.61], [2.32, 2.9, 33.92], [4.24, 4.48, 33.92], [5.58, 2.77, 32.51], [3.65, 1.19, 32.51], [3.28, 3.69, 31.81], [1.17, 2.0, 31.77], [4.61, 1.98, 30.19], [2.5, 0.28, 30.23], [4.4, 4.59, 29.48], [2.15, 2.8, 29.42], [3.44, 1.04, 28.12], [5.79, 2.9, 28.05], [5.28, 5.46, 27.4], [3.37, 3.67, 27.2], [1.95, 5.41, 39.02], [6.72, 3.7, 38.91], [7.11, 1.22, 38.39], [6.34, 6.17, 38.39], [7.72, 4.51, 36.92], [3.07, 6.3, 36.92], [5.39, 5.41, 36.24], [5.94, 0.28, 36.25], [2.5, 0.27, 34.65], [1.95, 5.41, 34.61], [6.54, 6.32, 33.92], [6.91, 1.06, 33.92], [2.91, 6.2, 32.51], [7.87, 4.61, 32.51], [5.94, 0.27, 31.82], [5.39, 5.39, 31.78], [1.93, 5.4, 30.19], [6.72, 3.69, 30.17], [7.13, 1.24, 29.5], [6.31, 6.15, 29.49], [7.64, 4.45, 28.06], [3.1, 6.38, 28.15], [1.17, 1.92, 27.34], [5.93, 0.26, 27.45]], "relaxed_positions_A": [[5.51, 4.83, 7.06], [7.19, 2.54, 7.31], [5.14, 2.88, 7.52], [5.16, 0.81, 7.29], [1.42, 5.37, 7.49], [0.32, 0.49, 7.68], [3.13, 3.11, 7.49], [2.33, 0.21, 7.55], [5.49, 6.41, 7.84], [1.56, 3.68, 7.99], [5.0, 3.07, 9.49], [5.79, 6.16, 9.55], [0.62, 0.65, 9.64], [1.35, 3.63, 9.72], [4.76, 2.99, 11.21], [0.88, 0.25, 11.31], [4.0, 6.38, 11.56], [3.18, 3.53, 11.67], [6.02, 6.2, 11.58], [4.91, 1.32, 11.69], [8.08, 5.84, 11.67], [1.2, 3.79, 11.76], [5.99, 4.11, 12.01], [0.89, 1.81, 12.21], [6.2, 6.26, 13.69], [1.11, 3.97, 13.89], [5.89, 4.29, 14.14], [5.9, 2.24, 14.25], [2.18, 6.76, 14.29], [1.08, 1.88, 14.3], [3.9, 4.51, 14.35], [3.11, 1.67, 14.37], [4.68, 0.96, 14.62], [2.31, 5.07, 14.76], [5.86, 4.52, 16.14], [4.94, 0.56, 16.29], [1.33, 2.08, 16.31], [1.97, 4.96, 16.46], [5.52, 4.41, 17.84], [1.59, 1.67, 17.98], [3.16, 0.96, 18.23], [3.92, 4.96, 18.25], [5.19, 0.75, 18.31], [5.64, 2.72, 18.31], [0.36, 0.39, 18.35], [1.93, 5.19, 18.46], [6.71, 5.51, 18.71], [1.62, 3.22, 18.91], [5.37, 0.82, 20.39], [1.84, 5.37, 20.59], [6.68, 5.68, 20.9], [6.56, 3.59, 21.03], [1.42, 1.23, 20.88], [1.71, 3.23, 20.96], [4.71, 5.88, 20.9], [3.72, 3.16, 20.75], [5.2, 2.41, 21.22], [3.15, 6.42, 21.4], [6.73, 5.77, 22.96], [5.03, 2.01, 22.89], [1.85, 3.17, 22.97], [3.1, 6.4, 23.14], [6.81, 5.43, 24.66], [1.55, 3.32, 24.67], [3.42, 3.16, 25.32], [5.05, 5.59, 25.48], [5.04, 2.22, 24.83], [6.49, 3.5, 24.88], [1.29, 1.59, 25.49], [3.36, 6.55, 25.12], [5.56, 0.43, 25.34], [1.8, 5.19, 25.32], [4.78, 2.09, 38.98], [2.67, 0.38, 38.87], [4.61, 4.75, 38.34], [2.28, 2.86, 38.34], [3.66, 1.2, 36.87], [5.9, 2.99, 36.87], [1.33, 2.09, 36.19], [3.44, 3.8, 36.2], [6.89, 3.8, 34.6], [4.78, 2.09, 34.57], [2.48, 3.01, 33.88], [4.41, 4.59, 33.87], [5.74, 2.88, 32.47], [3.81, 1.3, 32.47], [3.44, 3.8, 31.77], [1.33, 2.1, 31.73], [4.77, 2.09, 30.15], [2.67, 0.39, 30.19], [4.59, 4.72, 29.44], [2.29, 2.89, 29.41], [3.65, 1.18, 28.07], [5.89, 3.0, 28.03], [5.5, 5.55, 27.35], [3.44, 3.84, 27.24], [2.11, 5.52, 38.98], [6.89, 3.81, 38.87], [7.28, 1.33, 38.34], [6.5, 6.28, 38.34], [7.88, 4.62, 36.87], [3.23, 6.41, 36.87], [5.56, 5.51, 36.19], [6.11, 0.38, 36.2], [2.66, 0.38, 34.6], [2.11, 5.51, 34.57], [6.7, 6.43, 33.88], [7.07, 1.17, 33.87], [3.08, 6.3, 32.47], [8.03, 4.72, 32.47], [6.11, 0.38, 31.77], [5.56, 5.51, 31.73], [2.1, 5.5, 30.14], [6.88, 3.79, 30.16], [7.26, 1.31, 29.46], [6.51, 6.28, 29.42], [7.78, 4.53, 28.04], [3.3, 6.48, 28.11], [1.35, 2.03, 27.36], [6.12, 0.37, 27.29]], "largest_force_eV_per_A": 0.054}, "run_times": ["structure search with the learned potential PET-MAD and D3 (120 atoms): 414 s on 16 vCPUs (AMD EPYC).", "r²SCAN+rVV10 potentials and edges of a bulk crystal in our DFT code (24 atoms): 17 s on 16 vCPUs (Intel Xeon).", "HSE06 band edges of a bulk crystal in our DFT code (24 atoms): 19 s on 60 vCPUs (AMD EPYC).", "r²SCAN+rVV10 relaxation of a slab in our DFT code, 5 runs (48 to 120 atoms): 42 to 1,058 s each on 16 vCPUs (AMD EPYC).", "r²SCAN+rVV10 single point of a slab in our DFT code, 5 runs (48 to 120 atoms): 85 to 478 s each on 16 vCPUs (AMD EPYC)."]}